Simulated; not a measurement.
{"formula": "Cs2MnVSe4", "space_group": "Fddd", "property": "Bader charges", "method": {"name": "r²SCAN+rVV10, with Bader's analysis of the density", "program": "our DFT code", "known_error": "In our tests on over 100 crystals, our DFT code's and VASP's mean charges of an element differed by 0.01 e in the median, and by about 0.3 e at most, in perchlorates, where our DFT code's match a calculation with all the electrons."}, "notes": ["A Bader charge is not an oxidation state: in a salt it's usually smaller, and in an alloy it also counts how the atoms share the space.", "Our own script averages the atoms' charges, and gives any maximum of the density on a bond between two like atoms of a non-metal or metalloid to those atoms.", "The remaining notes are on the crystal's structure and ground state.", "Without a U, the gap in r²SCAN+rVV10 of a compound with moments on an open d shell can be several times too narrow.", "r²SCAN+rVV10 can choose the wrong magnetic order, or give one to a crystal that really has none."], "caution": "The crystal's structure or ground state is in some doubt; see the notes after the results.", "structure": {"origin_choice": 2, "cell": {"a": 5.884, "b": 14.326, "c": 25.103}, "sites": [["Cs", "16g", -0.375, 0.125, 0.3035], ["Mn", "8a", 0.125, 0.125, 0.125], ["V", "8b", 0.125, 0.125, 0.625], ["Se", "32h", 0.1034, 0.2799, 0.9286]], "relaxed_in": "r²SCAN+rVV10", "starting_structure": "a guess, made by putting other elements into another crystal's structure, and relaxing or resizing it with learned potentials"}, "values": {"mean_charges_e": {"Cs": 0.81, "Mn": 1.03, "V": 1.37, "Se": -1.01}, "mean_basin_volumes_Å3": {"Cs": 38.9, "Mn": 14.7, "V": 11.1, "Se": 40.2}}, "ground_state": {"method": "r²SCAN+rVV10", "program": "our DFT code", "energy_above_hull_meV_per_atom": 21, "magnetic_order": "antiferromagnetic"}, "notes_on_the_results": {"notes": ["The remaining notes are on the crystal's structure and ground state.", "The crystal's relaxation moved far from the starting structure."]}, "run_times": {"this_property": ["Our DFT code, r²SCAN+rVV10 single point with Bader charges (32 atoms, 48 k-points, spin-polarised): 3.4 min on 16 vCPUs (Intel Xeon)."]}}